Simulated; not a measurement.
{"formula": "KTa2Cl11", "space_group": "P-1", "property": "orbital make-up of the electronic states", "method": {"name": "r²SCAN+rVV10, with Löwdin's projections of the states", "program": "our DFT code", "known_error": "In our tests on 61 crystals, our DFT code and VASP agreed within 0.05 eV on a centre and 1 point on a share nine times in ten, but another choice of orbitals often changes a share by 10 to 60% of itself, and typically moves a centre by 0.1 eV, or by 0.3 for an early metal's d and 0.7 for a metal's p."}, "notes": ["Our DFT code projects the states on free atoms' orbitals, made orthogonal by Löwdin's method, and our own script averages over energy, so counts and shares are approximate.", "A shell's centre is the mean energy of the middle 80% of its filled states, over all its element's atoms, and its marks are the means around their 10% and 90% points. Its count includes its share of the bonds, so a formally empty shell has one too.", "Energies are from the valence-band top, and states are counted down to −17 eV. A shell may have gaps between its marks, so its centre is a mean and needn't be a level. Weight in a distant band can pull a mark far out, and the centre too.", "The shares of the highest filled and the lowest empty state are means over any states that are degenerate with them. Those within 0.3 eV can differ, since a flatter band nearby can outweigh that state.", "The rest of the states lies in shells that aren't named, such as most elements' outer s, or in no orbital, as between the atoms. Most metals' empty p shells aren't projected on, so their neighbours' counts and shares take in part of that weight.", "These states are calculated without spin–orbit coupling, which would split Ta 5d.", "The remaining notes are on the crystal's structure and ground state.", "The gap of a halide in r²SCAN+rVV10 is typically 25 to 35% too narrow, by our tests."], "caution": "The crystal's structure or ground state is in some doubt; see the notes after the results.", "structure": {"cell": {"a": 6.706, "b": 6.85, "c": 16.876, "alpha": 79.11, "beta": 78.41, "gamma": 85.52}, "sites": [["K", "2i", 0.2439, 0.2419, 0.0091], ["Ta", "2i", 0.1686, 0.6714, 0.1626], ["Ta", "2i", 0.3271, 0.8277, 0.5909], ["Cl", "2i", 0.0046, 0.8757, 0.6579], ["Cl", "2i", 0.047, 0.0402, 0.8543], ["Cl", "2i", 0.0993, 0.5177, 0.8491], ["Cl", "2i", 0.0914, 0.6387, 0.3017], ["Cl", "2i", 0.2204, 0.709, 0.4875], ["Cl", "2i", 0.2567, 0.7189, 0.0101], ["Cl", "2i", 0.3164, 0.1676, 0.4997], ["Cl", "2i", 0.3825, 0.3852, 0.1664], ["Cl", "2i", 0.4128, 0.5216, 0.6549], ["Cl", "2i", 0.4473, 0.8729, 0.149], ["Cl", "2i", 0.4655, 0.9898, 0.674]], "relaxed_in": "r²SCAN+rVV10", "starting_structure": "a guess, made by putting other elements into another crystal's structure, and relaxing or resizing it with learned potentials"}, "values": {"filled_shells": {"K 3p": {"electrons_per_atom": 6.0, "centre_eV": -11.54, "lower_mark_eV": -11.6, "upper_mark_eV": -11.5}, "Ta 5d": {"electrons_per_atom": 3.3, "centre_eV": null, "lower_mark_eV": null, "upper_mark_eV": -2.0}, "Cl 3p": {"electrons_per_atom": 5.3, "centre_eV": -1.74, "lower_mark_eV": -3.5, "upper_mark_eV": -0.4}}, "shares_within_0.3_eV_of_the_valence_band_top_percent": {"Cl 3p": 99}, "shares_within_0.3_eV_of_the_conduction_band_bottom_percent": {"Ta 5d": 70, "Cl 3p": 25, "the rest": 5}, "shares_of_the_highest_filled_state_percent": {"Cl 3p": 99, "Ta 5d": 1}, "shares_of_the_lowest_empty_state_percent": {"Ta 5d": 72, "Cl 3p": 21, "the rest": 7}}, "ground_state": {"method": "r²SCAN+rVV10", "program": "our DFT code", "energy_above_hull_meV_per_atom": 2, "magnetic_order": "none"}, "notes_on_the_results": {"notes": ["Part of Ta 5d lies far down, among the s bands, which pull its lower mark down to −12.0 eV, and can pull its centre too, which comes out at −3.75 eV, so neither is given as a value.", "The highest energy at which K 3p holds most of the states is −11.45 eV, and the next band begins 7.15 eV above that.", "The remaining notes are on the crystal's structure and ground state.", "The crystal's relaxation moved far from the starting structure."]}, "run_times": {"this_property": ["Our DFT code, r²SCAN+rVV10 single point with density of states (28 atoms, 48 k-points, 324-point k-mesh for the density of states): 3.7 min on 16 vCPUs (Intel Xeon)."]}}